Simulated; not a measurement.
{"subject": "Segregation of H to the Σ9 (114)[1-10] symmetric tilt boundary of Mo (bcc)", "series": ["Guests at the Σ9 (114)[1-10] symmetric tilt boundary of Mo (bcc), in which the guest changes", "H at the grain boundaries of Mo (bcc), in which the boundary changes", "H at the Σ9 (114)[1-10] symmetric tilt boundary of bcc metals, in which the host changes"], "method": "Plane-wave PAW r²SCAN, at a cutoff of 510 eV, with no spin–orbit coupling, zero-point energy or entropy. The periodic cell has 144 sites and one guest for every 0.84 nm² of the boundary, 8.9 Å from its images. Its size is fixed, and its second boundary, whose atoms are held, is 13.6 Å away. The learned potential PET-MAD proposed forms at the boundary from 68 starts. r²SCAN relaxed 10 of those forms, mostly the likeliest to be lowest. The perfect crystal, in a cell of 128 sites, was searched likewise. The starts had the guest both on sites and in holes, and an atom that it replaces goes to the perfect crystal. A guest beside a vacancy wasn't tried, and a large one may lie lower there. Relaxations ran to 0.015 eV/Å, looser than the program's default, on 5 k-points with a Gaussian smearing of 0.25 eV. Each energy is a single point on 24 k-points, at a smearing of 0.15 eV, with a search for lower electronic states, extrapolated to no smearing. In those the program solves a few k-points and interpolates to the rest, which isn't its default, and the search's trials take a coarser mesh. The other cells' meshes are about as dense. The other methods are such single points on r²SCAN's lowest structures, scaled to their own volume of Mo: PBEsol (480 eV, lengths × 0.9932) and RPBE (480 eV, lengths × 1.008). Neighbours are an element's atoms up to 1.25 times as far as its nearest. A segregation energy is a form's energy less that of the guest's lowest form in the perfect crystal, so a negative one means that the boundary binds it. Whether the guest would dissolve or precipitate isn't tested.", "known_errors": "In our tests on 14 cases in metals, twice the area moved the lowest segregation energy by 0.04 eV on average (6% of the mean size, and at most 0.20 eV), and the change in the work of separation by 0.05 eV on average (5% of the mean size, and at most 0.39 eV). Harder searches on other potentials found a form over 0.05 eV lower, in the bulk or at the boundary, in none of 40 random cases, and on the faces in 1 of 40.", "lab_check": "This sort missed its lab check, of segregation energies in metals. Differences between guests' enthalpies in one metal were off by 0.43 eV, or 139% of their measured size. The median of three of our higher-energy boundaries stood for a polycrystal. Ours is the lowest site's energy at 0 K, while a measurement is made hot, and averages over many sites.", "clean_boundary": {"method": "r²SCAN", "crystal": "bcc", "sigma": 9, "disorientation_deg": 38.94, "energy_J_m2": 2.092, "excess_volume_A": 0.28, "work_of_separation_J_m2": 4.62, "roomiest_hole_radius_A": 2.16, "roomiest_hole_radius_in_the_bulk_A": 1.76, "repeat_in_coincidence_cells": 1, "found_by": "A search of 4,079 trials on interatomic potentials, ranked by the learned PET-MAD, varied the grains' slide, the boundary's number of atoms and its repeat, at the crystal's composition. r²SCAN relaxed the lowest candidates, and this is the lowest of those that ended soundly, or the simplest that ties with it."}, "in_the_perfect_crystal": [{"form": "interstitial", "r²SCAN": {"nearest_site_of_the_clean_cell_A": 1.76, "guest_to_neighbours_A": {"Mo": [1.83, 1.83, 1.83, 1.83]}, "guest_Voronoi_volume_A3": 8.8, "largest_move_of_the_host_A": 0.07, "guest_Bader_charge_e": -0.56}}], "at_the_boundary": [{"form": "interstitial, on the plane", "such_places_per_nm2": 4.75, "r²SCAN": {"nearest_site_of_the_clean_cell_A": 2.02, "guest_to_neighbours_A": {"Mo": [2.05, 2.09, 2.11, 2.15, 2.32, 2.47, 2.53]}, "guest_Voronoi_volume_A3": 10.2, "largest_move_of_the_host_A": 0.06, "guest_Bader_charge_e": -0.45, "segregation_energy_eV": -0.89}}, {"form": "interstitial, 1.1 Å from the plane", "such_places_per_nm2": 9.5, "r²SCAN": {"nearest_site_of_the_clean_cell_A": 1.84, "guest_to_neighbours_A": {"Mo": [1.94, 1.96, 1.96, 1.99]}, "guest_Voronoi_volume_A3": 11.0, "largest_move_of_the_host_A": 0.15, "guest_Bader_charge_e": -0.5, "segregation_energy_eV": -0.77}}, {"form": "interstitial, 1.6 Å from the plane", "such_places_per_nm2": 4.75, "r²SCAN": {"nearest_site_of_the_clean_cell_A": 1.92, "guest_to_neighbours_A": {"Mo": [1.99, 2.06, 2.07, 2.11, 2.42, 2.43]}, "guest_Voronoi_volume_A3": 10.5, "largest_move_of_the_host_A": 0.13, "guest_Bader_charge_e": -0.46, "segregation_energy_eV": -0.76}}, {"form": "interstitial, 1.3 Å from the plane", "such_places_per_nm2": 9.5, "r²SCAN": {"nearest_site_of_the_clean_cell_A": 1.53, "guest_to_neighbours_A": {"Mo": [1.94, 1.97, 1.97, 2.0]}, "guest_Voronoi_volume_A3": 11.0, "largest_move_of_the_host_A": 0.56, "guest_Bader_charge_e": -0.5, "segregation_energy_eV": -0.75}}, {"form": "interstitial, 1.8 Å from the plane", "such_places_per_nm2": 4.75, "r²SCAN": {"nearest_site_of_the_clean_cell_A": 1.54, "guest_to_neighbours_A": {"Mo": [1.99, 2.07, 2.08, 2.09, 2.42, 2.45]}, "guest_Voronoi_volume_A3": 10.5, "largest_move_of_the_host_A": 0.54, "guest_Bader_charge_e": -0.46, "segregation_energy_eV": -0.73}}, {"form": "interstitial, 0.8 Å from the plane", "such_places_per_nm2": 9.5, "r²SCAN": {"nearest_site_of_the_clean_cell_A": 1.73, "guest_to_neighbours_A": {"Mo": [1.89, 1.91, 1.95, 1.98]}, "guest_Voronoi_volume_A3": 10.8, "largest_move_of_the_host_A": 0.19, "guest_Bader_charge_e": -0.5, "segregation_energy_eV": -0.69}}], "lowest_form": {"segregation_energy_eV": {"r²SCAN": -0.89, "PBEsol": -0.96, "RPBE": -0.84}, "agreement": "The methods agree on the sign. In r²SCAN, PBEsol and RPBE the boundary binds the guest. They span 0.12 eV, or 12% of the largest."}, "cohesion": {"method": "The cell is parted at the weakest cut that was found for the clean boundary (others may be as weak) by 13 Å of vacuum, with a dipole correction, and relaxed. The change in the work of separation is the guest's energy on the faces less that in its lowest form at the boundary (Rice and Wang's measure), so a positive one strengthens it and a negative one embrittles it. This is ideal brittle parting, with no plasticity, and it matters only as far as the guest gathers there. r²SCAN relaxed 3 of the potential's forms on the faces.", "lab_check": "This sort passed its lab check, of the sign of a guest's effect on cohesion in metals. Most of those measurements are loose, and the size of the change is unchecked.", "with_the_guest_in_its_lowest_form_on_or_just_under_either_face": {"form": "added, 1.1 Å beyond the outermost plane of a face", "r²SCAN": {"guest_to_neighbours_A": {"Mo": [1.89, 1.9]}, "largest_move_of_the_host_A": 0.09, "guest_Bader_charge_e": -0.48, "change_in_work_function_eV": 0.06, "segregation_energy_eV": -1.47}, "change_in_work_of_separation_eV_per_guest": {"r²SCAN": -0.58, "PBEsol": -0.39, "RPBE": -0.56}, "at_this_coverage": {"r²SCAN": {"J_m2": -0.11, "percent_of_the_clean_work": -2.4}}, "agreement": "The methods agree on the sign. In r²SCAN, PBEsol and RPBE it lowers the work of separation of the boundary. They span 0.19 eV, or 33% of the largest."}, "with_the_guest_left_where_that_cut_finds_it": "the same form"}, "structure": {"about": "The lowest form at the boundary, relaxed in r²SCAN, in Å, from the guest outwards. The boundary is normal to z.", "cell": [[8.912, 0.0, 0.0], [0.0, 9.452, 0.0], [0.0, 0.0, 27.294]], "atoms": "H 0.00 0.00 0.00; Mo -0.09 2.05 -0.02; Mo -0.09 0.43 2.04; Mo 2.11 -0.04 0.16; Mo -0.09 0.51 -2.09; Mo -2.31 -0.04 0.19; Mo -0.09 -2.04 -1.38; Mo -0.09 -2.13 1.36; Mo 2.14 -2.68 -0.03; Mo -2.32 -2.67 -0.03; Mo 2.14 2.59 1.36; Mo 2.14 2.68 -1.37; Mo -2.32 2.59 1.36; Mo -2.32 2.68 -1.37; Mo 2.14 -1.52 -2.76; Mo 2.14 -1.62 2.76; Mo -2.32 -1.52 -2.76; Mo -2.32 -1.62 2.76; Mo -0.09 3.11 2.76; Mo 2.14 0.98 3.46; Mo 2.14 1.08 -3.47; Mo -0.09 3.21 -2.76; Mo -2.33 0.98 3.46; Mo -2.32 1.08 -3.48; Mo -0.09 -0.99 -4.27; Mo -0.09 -1.09 4.25; Mo -0.10 4.69 0.16; Mo 4.36 0.42 1.99; Mo 4.36 2.05 -0.02; Mo 4.37 0.51 -2.05; Mo 4.37 -2.04 -1.37; Mo -0.09 -3.65 -3.47; Mo 4.36 -2.14 1.35; Mo -0.09 -3.74 3.45; Mo 2.14 -4.22 -2.04; Mo -0.09 1.52 4.95; Mo 2.13 -4.31 1.99; Mo -2.32 -4.22 -2.04; Mo -0.09 1.62 -4.98; Mo -2.32 -4.31 1.98; Mo 2.14 3.64 4.25; Mo 4.36 3.11 2.75; Mo -2.32 3.64 4.24; Mo 2.14 3.74 -4.26; Mo 4.36 3.20 -2.75; Mo -2.32 3.74 -4.25; Mo 2.14 -0.59 5.71; Mo 2.14 -0.48 -5.73; Mo 4.36 -0.99 -4.26; Mo 4.36 -1.09 4.24; Mo -2.32 -0.59 5.71; Mo -2.32 -0.48 -5.73; Mo 2.14 -3.11 -4.97; Mo 2.14 -3.21 4.95; Mo -2.32 -3.11 -4.97; Mo -2.32 -3.21 4.95; Mo 4.36 4.69 0.17; Mo 4.37 -3.65 -3.47; Mo 4.36 -3.74 3.45; Mo 4.36 1.51 4.95; Mo 4.36 1.62 -4.98; Mo -0.09 -2.60 -6.44; Mo -0.09 -2.70 6.42; Mo -0.09 4.14 5.71; Mo 2.14 2.03 6.42; Mo 2.14 2.13 -6.44; Mo -2.32 2.03 6.42; Mo -0.09 4.25 -5.73; Mo -2.32 2.13 -6.44; Mo -0.09 -0.05 7.22; Mo -0.09 0.05 -7.23; Mo 4.36 -2.60 -6.43; Mo 4.36 -2.70 6.42; Mo 4.36 4.14 5.71; Mo -0.09 2.56 7.93; Mo 4.36 4.24 -5.73; Mo -0.09 2.67 -7.94; Mo 4.36 -0.05 7.22; Mo 4.37 0.05 -7.23; Mo 2.14 -2.06 -7.94; Mo 2.14 -2.17 7.92; Mo -2.32 -2.06 -7.94; Mo -2.32 -2.17 7.92; Mo 2.14 4.67 7.22; Mo 2.14 -4.68 -7.23; Mo -2.32 4.67 7.22; Mo -2.32 -4.68 -7.23; Mo 2.14 0.46 8.68; Mo 2.14 0.57 -8.71; Mo -2.32 0.46 8.68; Mo -2.32 0.57 -8.71; Mo 4.36 2.56 7.92; Mo 4.37 2.67 -7.94; Mo -0.09 -1.55 -9.41; Mo -0.09 -1.66 9.39; Mo -0.09 -4.16 -8.71; Mo -0.09 -4.27 8.68; Mo 2.14 3.06 9.39; Mo -2.32 3.06 9.39; Mo 2.14 3.17 -9.41; Mo -2.32 3.17 -9.41; Mo -0.09 1.00 10.18; Mo -0.09 1.10 -10.20; Mo 4.36 -1.55 -9.41; Mo 4.36 -1.66 9.39; Mo 4.37 -4.16 -8.71; Mo 4.36 -4.27 8.68; Mo 2.14 -3.62 -10.20; Mo 2.14 -3.73 10.18; Mo -2.32 -3.62 -10.20; Mo -2.32 -3.73 10.18; Mo 4.36 1.00 10.18; Mo 4.37 1.10 -10.20; Mo 2.14 -1.02 -10.89; Mo 2.14 -1.13 10.89; Mo -2.32 -1.02 -10.89; Mo -2.32 -1.13 10.89; Mo -0.09 3.60 10.89; Mo -0.09 3.70 -10.89; Mo 2.14 1.57 11.60; Mo -2.32 1.57 11.60; Mo 2.14 1.67 -11.67; Mo -2.32 1.67 -11.67; Mo -0.09 -3.16 11.60; Mo -0.09 -3.06 -11.67; Mo 4.36 3.60 10.89; Mo -0.09 -0.61 12.28; Mo -0.09 -0.49 -12.29; Mo 4.37 3.70 -10.89; Mo 4.36 -3.16 11.60; Mo 4.36 -3.06 -11.67; Mo 4.36 -0.61 12.28; Mo 4.36 -0.49 -12.29; Mo 2.14 4.12 12.28; Mo -2.32 4.12 12.28; Mo 2.14 4.23 -12.29; Mo -2.32 4.23 -12.29; Mo -0.09 2.11 -13.45; Mo 2.14 0.01 13.62; Mo -2.32 0.01 13.62; Mo 2.14 -2.62 -13.45; Mo -2.32 -2.62 -13.45; Mo 4.36 2.11 -13.45; Mo -0.09 -4.71 13.62; Mo 4.36 -4.71 13.62"}, "run_times": ["relaxations with the learned potential PET-MAD, which propose the guest's sites, 3 runs (128 to 144 atoms): 63 to 301 s each on 16 vCPUs (AMD EPYC).", "r²SCAN relaxation, 3 runs (128 to 129 atoms): 151 to 227 s each on 8 vCPUs (AMD EPYC).", "r²SCAN single point, with a search for lower electronic states, in the DFT code, 10 runs (128 to 145 atoms): 35 to 119 s each on one H200.", "PBEsol stresses of the perfect crystal, for its lattice, in the DFT code (1 atoms): 5 s on 16 vCPUs (AMD EPYC).", "PBEsol single point, with a search for lower electronic states, in the DFT code, 2 runs (129 to 145 atoms): 26 to 29 s each on one H200.", "PBEsol single point, with a search for lower electronic states, in the DFT code (128 atoms): 269 s on 16 vCPUs (AMD EPYC).", "RPBE stresses of the perfect crystal, for its lattice, in the DFT code (1 atoms): 4 s on 16 vCPUs (AMD EPYC).", "RPBE single point, with a search for lower electronic states, in the DFT code, 2 runs (129 to 145 atoms): 21 to 30 s each on one H200.", "RPBE single point, with a search for lower electronic states, in the DFT code (128 atoms): 164 s on 16 vCPUs (AMD EPYC).", "r²SCAN relaxation, in which at least one calculation stopped for want of memory, 14 runs: 379 to 970 s each on 8 vCPUs (AMD EPYC).", "r²SCAN relaxation, 14 runs (144 to 145 atoms): 14 to 28 s each on one H200.", "r²SCAN relaxation, 6 runs (144 to 145 atoms): 14 to 26 s each on one H100.", "r²SCAN single point, with a search for lower electronic states, in the DFT code (145 atoms): 54 s on one H100.", "PBEsol single point, with a search for lower electronic states, in the DFT code (144 atoms): 36 s on one H100.", "RPBE single point, with a search for lower electronic states, in the DFT code (144 atoms): 38 s on one H100.", "PBEsol single point, with a search for lower electronic states, in the DFT code, in which at least one calculation stopped for want of memory, 2 runs (144 to 145 atoms): 696 to 716 s each on 16 vCPUs (AMD EPYC).", "PBEsol single point, with a search for lower electronic states, in the DFT code, 2 runs (144 to 145 atoms): 525 to 633 s each on 32 vCPUs (AMD EPYC).", "RPBE single point, with a search for lower electronic states, in the DFT code, in which at least one calculation stopped for want of memory, 2 runs (144 to 145 atoms): 718 to 874 s each on 16 vCPUs (AMD EPYC).", "RPBE single point, with a search for lower electronic states, in the DFT code, 2 runs (144 to 145 atoms): 522 to 555 s each on 32 vCPUs (AMD EPYC)."]}